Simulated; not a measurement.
{"film": "amorphous In–Ti oxide (In:Ti = 5:1)", "defect": "one H in an oxygen vacancy", "series": "Single H atoms in oxygen vacancies in amorphous In–Ti oxide (In:Ti = 5:1), from site to site", "method": "Plane-wave PAW DFT in our DFT code, at the one k-point (¼, ¼, ¼) and at the film's own fixed lattice. r²SCAN found the structures, with the middle of a smooth cutoff at 330 eV in the searches and then at 540 eV. HSE06, DD-PBE0 and HISS are single points at those structures, at 510 eV. DD-PBE0 has 1/ε∞ = 0.24 of exact exchange, by the film's calculated ε∞, and HISS is a double range-separated hybrid. An even number of electrons was relaxed without spin, and then tested for a lower magnetic state in r²SCAN, but in the hybrids' single points only at saddles with a narrow gap, and where Ti has about a fifth or more of r²SCAN's highest filled level. \"HSE06, relaxed\" is no single point, but has each structure converged again in HSE06. At each charge DFT relaxed starting structures about the site, and for a full shell that stayed there a learned potential proposed more. The lowest form at the site was taken, which needn't be the lowest in the cell. Where hops were searched, it then settled, step by step, into any lower minimum that it reaches with its electrons kept, either over less than 0.2 eV or, if that minimum is no hop away, by a way no higher than its lowest hop. Values are for the settled form unless they say otherwise. No search was made for single electrons on one or two Ti ions, which r²SCAN may not hold. Only forms with the H on metal were searched, and a hydroxyl beside trapped electrons may lie lower, as one did by 1.1 eV in r²SCAN in a cell of amorphous SnO₂. Further electrons count as the defect's if a metal within 4.2 Å of the H has a good share of them, so their trap may be a new bond beside it. Some starts at −1 moved metals, an O or the H by 1 to 3 Å to make room for one, and how fast such a form arises is unknown. The learned potential followed up only the first round of those starts, and only where that gave a new or lower form. A hop moves an O or H by over 1.5 Å to another site, or changes what an H is bonded to. It keeps any trapped electrons at every minimum and saddle on its way, and in r²SCAN has a barrier back of at least 0.15 eV. Its barrier is r²SCAN's highest saddle over the start, with no zero-point energy or correction for images. Where it has several, those within 0.1 eV of that one were tested too, and some lower ones, as where its prefactor is large. Its rate adds the waiting time over any of them that lengthens the wait by a quarter or more in some method. An untested one may still be the slowest. A rate is along that one way, and counts no time in any minimum but the start. A hop's end may fall further. A single hop may be undone, so these aren't the activation energies of diffusion. Climbing-image nudged elastic bands (NEBs) ran towards the likeliest neighbouring minima. A saddle was sought at each hump, and any that converged was relaxed down both sides, until saddles, or NEBs with no hump, joined the two ends, or a few rounds had run. The lowest hops found are given, with each sort of end in turn. Rates are from harmonic transition-state theory with quantum modes and no thermal expansion, times Skodje and Truhlar's tunnelling factor for a parabolic barrier. A prefactor is one saddle's rate divided by exp(−barrier/kT), so it includes the zero-point energy, which the barrier leaves out. Every method's rate has r²SCAN's prefactor, in which any other mode within 15 cm⁻¹ of zero counts as 15. The modes are the whole cell's, at the lower cutoff. Structures and charges are r²SCAN's. A metal counts as bonded to O and to H within 2.65 and 2.45 Å for In and 2.55 and 2.3 Å for Ti. A bond to O is broken or made if it passes that by 0.15 Å on both sides. Coordinates are in Å from the O, the vacant site, the H or the middle of two H.", "film's_making": "The film is modelled by 6 cubic and periodic cells of 155 atoms, with no surface and no hydrogen of their own. They're fully oxidised (In at +3, Ti at +4), so no cation dopes them, and they have no carriers. A learned potential cooled each from a melt, at 30 K/ps from 1,900 to 700 K, at no pressure. Its cations began mixed at random, and cells so small can't show whether they would separate. 1 more of this film's cells was dropped for beginning to crystallise. r²SCAN relaxed the cells to zero pressure, though a cube keeps a shear stress, mostly of 1 to 2 GPa, and aged them: it put a vacancy (neutral, and +2) or a proton at each O, or a hydride beside each metal atom, relaxed, undid that and relaxed again, and kept forms that were over 0.04 eV lower with no O–O or metal–metal bond. A wider search can still find lower ones. A sputtered or ALD film isn't made so, and its structure may differ.", "known_errors": "A random sample of defects was repeated, across some tens of amorphous oxides of In or Sn with various other cations. At the same structures, 55 r²SCAN barriers differed in VASP by 0.04 eV (root mean square; 5% of their mean). Against the RPA at the same structures, 227 barriers differed by 14% of their mean in r²SCAN, 8% in HSE06, 7% in DD-PBE0 and 18% in HISS (root mean squares). On average r²SCAN's were 7% lower, and HISS's 7% higher. The following tests are of the same methods in amorphous In–Ga–Zn oxides, and not in this film. At 34 sites r²SCAN's search was repeated with twice the effort and another seed. Of their 50 lowest barriers, 37 stayed within 0.05 eV. The rest moved by a median of 24%, and three several-fold, mostly as the defect began in another form. At the full cutoff and with opposite finite differences, 12 hops' r²SCAN prefactors moved by 0.08 of a decade (root mean square; 20%), but the harmonic approximation itself wasn't tested. Converged again in cells eight times as large, in r²SCAN at the lower cutoff, 61 barriers moved by 0.10 eV (root mean square; 12% of their mean), and most where the defect rearranges the film widely. Nine more had saddles whose filled level lay over r²SCAN's conduction edge or within 0.3 eV of it, and at least four of those ionised. Even with their electrons kept at the defect, the nine fell by 25% on average (17% in HSE06 at those structures), and two by over 75%.", "lab_check": "Nothing that this method gives for defects in this film has been checked against measurements. Against six measured amorphous oxides with Sn or Mg, HSE06's gaps were on average 31% too narrow, and HISS's and DD-PBE0's 12 and 15% off (root mean squares). What follows is of the same method in oxides of In, Ga and Zn alone. We found no measured barrier or rate that is known to be this defect's, so these values are unchecked. Models of films' anneals and transistors' drift that were built on like calculations have missed their tests against measurements.", "cell": {"atoms": "In50 Ti10 O95", "side_Å": 12.64, "film's_density_g/cm³": 6.37}, "site": "cell 1, site 99 (In3), an O that was chosen at random, apart from its cell's others", "charges": [{"charge": "+1", "start": {"vacant_O_site_in_the_perfect_film": {"its_metals_(and_how_many_O_each_has)": "In at 2.01 Å (6 O), In at 2.07 Å (6 O), In at 2.07 Å (6 O)", "Bader_charge_e": -1.25, "electron's_potential_energy_over_the_mean_at_O_eV": 0.38}, "hydrogen_is": "H on metal", "hydrogen": [{"nearest_O_Å": 2.447, "its_metals": "In at 1.86 Å (5 O), In at 1.93 Å (5 O), In at 2.43 Å (5 O)", "Bader_charge_e": -0.46}]}, "search": "36 relaxations at neighbouring places, 29 NEBs and 37 saddles", "hops": [{"hop": "from H on metal to a hydroxyl", "saddles_on_the_way": 1, "H_moves_Å": [1.85], "film's_change": {"furthest_move": "In by 0.61 Å", "move_over_0.5_Å": "1 In", "bonds_broken": "1 In–O", "bonds_made": "1 In–O"}, "saddle": {"its_unstable_mode_moves_most": "H", "hydrogen": [{"nearest_O_Å": 1.54, "its_metals": "In at 1.88 Å (4 O), In at 2.31 Å (5 O)", "Bader_charge_e": -0.13}], "atoms_within_3.5_Å_of_the_moving_H_xyz": "H 0.00 0.00 0.00; O -0.59 -1.34 -0.49; In -0.16 1.30 -1.35; In 0.01 1.22 1.95; O -1.79 0.19 1.87; In 1.23 -2.26 -1.30; In -2.02 -1.87 1.17; O 2.12 -2.10 0.57; O -2.30 1.80 -0.90; O 1.61 -0.44 -2.64; O 0.92 -0.39 2.97; O 1.99 1.99 -1.47; O -1.05 0.51 -3.04; Ti 1.37 -2.04 2.23", "imaginary_wavenumber_cm⁻¹": 1230}, "end": {"hydrogen_is": "a hydroxyl", "hydrogen": [{"nearest_O_Å": 0.975, "next_O_Å": 2.6, "between_those_O_Å": 3.04, "nearest_O's_metals": "In at 2.28 Å (6 O), In at 2.30 Å (6 O), In at 2.34 Å (6 O)", "Bader_charge_e": 0.49}], "trapped_electrons": {"of_the_highest_filled_level": "In with 4 O has 19% (and gains 0.71 e), In with 5 O has 12% (and gains 0.38 e)", "closest_of_those_metals": "In–In at 3.06 Å, against 3.55 in the perfect film"}}, "end_over_the_start_eV": {"r²SCAN": -0.04, "HSE06": -0.18, "DD-PBE0": -0.18, "HISS": -0.1, "HSE06, relaxed": -0.18}, "barrier_eV": {"r²SCAN": 1.11, "HSE06": 1.11, "DD-PBE0": 1.11, "HISS": 1.26, "HSE06, relaxed": 1.11}, "barrier's_range_across_methods": {"eV": 0.16, "percent_of_their_mean": 14}, "zero-point_change_eV": -0.06, "rates": {"100 °C": {"prefactor_THz": 130.0, "log10_of_the_rate_per_second": {"r²SCAN": -0.8, "HSE06": -0.9, "DD-PBE0": -0.9, "HISS": -2.9, "HSE06, relaxed": -0.9}, "range_in_decades": 2.1, "H's_rate_over_D's": 3.5}, "250 °C": {"prefactor_THz": 50.0, "log10_of_the_rate_per_second": {"r²SCAN": 3.0, "HSE06": 3.0, "DD-PBE0": 3.0, "HISS": 1.5, "HSE06, relaxed": 3.0}, "range_in_decades": 1.5, "H's_rate_over_D's": 2.1}, "400 °C": {"prefactor_THz": 35.0, "log10_of_the_rate_per_second": {"r²SCAN": 5.3, "HSE06": 5.2, "DD-PBE0": 5.2, "HISS": 4.1, "HSE06, relaxed": 5.2}, "range_in_decades": 1.2, "H's_rate_over_D's": 1.8}}}, {"hop": "from H on metal to a hydroxyl", "saddles_on_the_way": 1, "H_moves_Å": [1.78], "film's_change": {"furthest_move": "O by 0.66 Å", "move_over_0.5_Å": "2 O and 2 In", "bonds_broken": "2 In–O", "bonds_made": "3 In–O"}, "saddle": {"its_unstable_mode_moves_most": "H", "hydrogen": [{"nearest_O_Å": 1.406, "next_O_Å": 2.8, "between_those_O_Å": 2.81, "nearest_O's_metals": "Ti at 1.97 Å (5 O), In at 2.14 Å (5 O), In at 2.29 Å (5 O)", "its_metals": "In at 1.82 Å (3 O)", "Bader_charge_e": 0.01}], "atoms_within_3.5_Å_of_the_moving_H_xyz": "H 0.00 0.00 0.00; O 1.18 0.47 -0.61; In -1.58 -0.73 -0.54; In 2.24 0.22 1.40; In 0.52 2.32 -1.44; O 0.49 -1.85 -2.05; In -1.04 -0.15 2.63; Ti 1.92 -0.67 -2.04; O 0.73 0.93 2.72; O -1.65 2.07 -1.43; O -1.86 1.87 1.76; O 0.69 3.17 0.42; O -1.86 -2.80 -0.12", "imaginary_wavenumber_cm⁻¹": 1077}, "end": {"hydrogen_is": "a hydroxyl", "hydrogen": [{"nearest_O_Å": 0.991, "next_O_Å": 2.76, "between_those_O_Å": 2.86, "nearest_O's_metals": "Ti at 2.08 Å (5 O), In at 2.19 Å (6 O), In at 2.50 Å (5 O)", "Bader_charge_e": 0.48}], "trapped_electrons": {"of_the_highest_filled_level": "In with 3 O has 21% (and gains 0.82 e), In with 5 O has 10% (and gains 0.29 e)", "closest_of_those_metals": "In–In at 2.96 Å, against 3.55 in the perfect film"}}, "end_over_the_start_eV": {"r²SCAN": 0.65, "HSE06": 0.48, "DD-PBE0": 0.48, "HISS": 0.59}, "barrier_eV": {"r²SCAN": 1.16, "HSE06": 1.09, "DD-PBE0": 1.09, "HISS": 1.22, "HSE06, relaxed": 1.06}, "barrier's_range_across_methods": {"eV": 0.16, "percent_of_their_mean": 14}, "zero-point_change_eV": -0.05, "rates": {"100 °C": {"prefactor_THz": 220.0, "log10_of_the_rate_per_second": {"r²SCAN": -1.3, "HSE06": -0.3, "DD-PBE0": -0.4, "HISS": -2.1, "HSE06, relaxed": 0.0}, "range_in_decades": 2.1, "H's_rate_over_D's": 2.8}, "250 °C": {"prefactor_THz": 120.0, "log10_of_the_rate_per_second": {"r²SCAN": 2.9, "HSE06": 3.6, "DD-PBE0": 3.6, "HISS": 2.3, "HSE06, relaxed": 3.8}, "range_in_decades": 1.5, "H's_rate_over_D's": 1.9}, "400 °C": {"prefactor_THz": 90.0, "log10_of_the_rate_per_second": {"r²SCAN": 5.3, "HSE06": 5.8, "DD-PBE0": 5.8, "HISS": 4.8, "HSE06, relaxed": 6.0}, "range_in_decades": 1.2, "H's_rate_over_D's": 1.7}}, "notes": ["At the end, relaxing in HSE06 led to another structure, with a move of 1.8 Å, so that has no value."]}, {"hop": "H moves among the metals", "saddles_on_the_way": 1, "H_moves_Å": [3.23], "film's_change": {"furthest_move": "O by 0.66 Å", "move_over_0.5_Å": "4 O and 3 In", "bonds_broken": "2 In–O", "bonds_made": "4 In–O"}, "saddle": {"its_unstable_mode_moves_most": "H", "hydrogen": [{"nearest_O_Å": 2.41, "its_metals": "In at 1.91 Å (5 O), In at 2.12 Å (5 O)", "Bader_charge_e": -0.48}], "atoms_within_3.5_Å_of_the_moving_H_xyz": "H 0.00 0.00 0.00; In -0.96 -1.48 -0.73; In 0.71 1.74 1.00; O -0.55 2.20 -0.81; O 1.29 0.13 2.16; Ti 0.58 1.17 -2.16; O -0.65 -2.12 1.24; O -0.96 0.16 -2.37; O 1.99 1.34 -0.94; O -2.93 -0.53 -0.14; O 0.62 -2.51 -1.76; In -2.63 1.44 -1.07; In 2.70 -1.28 1.56", "imaginary_wavenumber_cm⁻¹": 101}, "end": {"hydrogen_is": "H on metal", "hydrogen": [{"nearest_O_Å": 2.356, "its_metals": "In at 1.88 Å (5 O), Ti at 1.95 Å (5 O)", "Bader_charge_e": -0.49}]}, "end_over_the_start_eV": {"r²SCAN": 1.26, "HSE06": 1.16, "DD-PBE0": 1.16, "HISS": 1.16, "HSE06, relaxed": 1.12}, "barrier_eV": {"r²SCAN": 1.44, "HSE06": 1.35, "DD-PBE0": 1.36, "HISS": 1.4, "HSE06, relaxed": 1.33}, "barrier's_range_across_methods": {"eV": 0.11, "percent_of_their_mean": 8}, "zero-point_change_eV": -0.02, "rates": {"100 °C": {"prefactor_THz": 16.0, "log10_of_the_rate_per_second": {"r²SCAN": -6.2, "HSE06": -5.1, "DD-PBE0": -5.1, "HISS": -5.8, "HSE06, relaxed": -4.7}, "range_in_decades": 1.5, "H's_rate_over_D's": 1.3}, "250 °C": {"prefactor_THz": 16.0, "log10_of_the_rate_per_second": {"r²SCAN": -0.7, "HSE06": 0.2, "DD-PBE0": 0.1, "HISS": -0.3, "HSE06, relaxed": 0.4}, "range_in_decades": 1.1, "H's_rate_over_D's": 1.2}, "400 °C": {"prefactor_THz": 15.0, "log10_of_the_rate_per_second": {"r²SCAN": 2.4, "HSE06": 3.1, "DD-PBE0": 3.0, "HISS": 2.7, "HSE06, relaxed": 3.2}, "range_in_decades": 0.8, "H's_rate_over_D's": 1.1}}}]}], "note_on_the_runs": "A run of rough relaxations has up to four, with the time of all and the steps of the longest.", "run_times": ["rough r²SCAN relaxations of a search, in our DFT code, 9 runs (155 atoms): 458 to 1,593 s each on 4 vCPUs (AMD EPYC, Intel Xeon).", "rough r²SCAN bands, with their saddles and descents, in our DFT code, 29 runs (155 atoms): 298 to 6,385 s each on 4 vCPUs (AMD EPYC, AMD EPYC 9755, Intel Xeon).", "r²SCAN saddle search and single point, in our DFT code, 3 runs (155 atoms): 243 to 346 s each on 8 vCPUs (AMD EPYC).", "single points in HSE06, DD-PBE0, HISS, with the search for lower states, in our DFT code, 6 runs (155 atoms): 40 to 43 s each on one H100.", "HSE06 saddle search and single point, in our DFT code, 3 runs (155 atoms): 29 to 53 s each on one H100.", "r²SCAN relaxation and single point, in our DFT code, 3 runs (155 atoms): 285 to 391 s each on 8 vCPUs (AMD EPYC, AMD EPYC 9755).", "HSE06 relaxation and single point, in our DFT code, 3 runs (155 atoms): 23 to 36 s each on one H100.", "the whole cell's rough r²SCAN force constants, by finite differences, in our DFT code, 4 runs (155 atoms): 165 to 175 s each on one H100."]}